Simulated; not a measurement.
{"series": "Ordered monolayers: R = octyl; bare ZrN(100); 3.82 molecules per nm²", "what_changes": "the head", "about": "These values are gathered from the members' own records, and the series may have further members that aren't given here. A pair of members is compared in the methods that have both. The methods disagree on it if two put it in opposite orders, each by more than any stated margin, and it's otherwise too close to tell if one is within that margin. Signs are counted likewise. A percentage is null where the mean size is within the margin. Agreement between methods doesn't show that they're right.", "quantities": [{"quantity": "the energy of the equation, per molecule, in eV", "methods_and_checks": ["Plane-wave PAW DFT in VASP 6.6.1, at 0 K with no vibrations. rev-vdW-DF2 relaxed the structures, and r²SCAN+rVV10, optB88-vdW and BEEF-vdW are single points on those. This slab is thin: with four more planes, one layer's change of work function went from 0.13 to 0.28 eV, and the energy moved by at most 0.05 eV (4%). These calculations missed our marks against measured monolayers, as their changes of work function are off by 69 to 87%, mostly too negative, and their energies are unchecked. A second, harder search of 55 random layers found a packing over 0.1 eV lower for 3 of them, by up to 0.3 eV (16%). It moved their changes of work function, which depend strongly on the packing, by about 0.14 eV (12%) on average, and by up to 1.6 eV."], "members": [{"member": "R–COOH → RCOO* + ½ H₂", "rev-vdW-DF2": -3.5, "r²SCAN+rVV10": -3.75, "optB88-vdW": -3.96, "BEEF-vdW": -3.33}, {"member": "R–NH₂ → RNH₂*", "rev-vdW-DF2": -1.56, "r²SCAN+rVV10": -1.66, "optB88-vdW": -1.88}, {"member": "R–PO(OH)₂ → RPO₃H* + ½ H₂", "rev-vdW-DF2": -4.43, "r²SCAN+rVV10": -4.76, "optB88-vdW": -4.93, "BEEF-vdW": -3.98}, {"member": "R–SH → RS* + ½ H₂", "rev-vdW-DF2": -2.5, "r²SCAN+rVV10": -2.73, "optB88-vdW": -2.87, "BEEF-vdW": -2.12}]}, {"quantity": "the change of work function, in eV"}]}